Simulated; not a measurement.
{"property": "local vibrational modes of a defect", "host": "zinc-blende GaP", "formula": "GaP", "defect": "O on a site of P paired with an interstitial H", "symbol": "O_P–H_i", "charge": "0", "space_group_of_the_host": "F-43m", "series": ["Local modes of an interstitial H paired with another defect, in zinc-blende GaP", "Local modes of O_P–H_i in zinc-blende GaP, by charge", "Local modes of O_P–H_i(0) across hosts"], "method": "Every value is calculated by DFT, and not measured, in the plane-wave PAW program VASP 6.6.1, and is in the meta-GGA r²SCAN unless it's under another method's name. The cell has 64 sites, on the lattice of r²SCAN in our DFT code, with a shifted 2×2×2 k-mesh, a cutoff of 500 eV and the PAW files Ga_d_GW, H_GW, O_GW_new and P_GW. Each run began with a rough one in PBEsol. The form and spin that it starts from were the lowest at this charge in HSE06, in a search of many sites, shapes and spins in our DFT code, on an earlier build, in which this charge is stable for some Fermi levels. That leaves out states whose carrier spreads into the host's bands. Such a search misses a lower form in about 4% of cases. r²SCAN relaxed that start, and moved each light atom (H#2 and O#1) by ±0.02 Å along three axes. The other force constants began as the perfect supercell's in r²SCAN, with guessed springs for new bonds. Those that a local mode needs were then calculated, by further moves along it, until at least 95% of it lay along calculated moves. That analysis is by our own code. To compare methods, r²SCAN, the screened hybrid HSE06 and the GGAs PBEsol and RPBE were each set to relax the defect in a cell of 64 sites with one k-point, and to move it there along the highest of those modes, up to three (only the highest of a degenerate set), allowing for a small change in their shape. All keep that one lattice. Each method's own would change its values. A stretch's anharmonic levels solve Schrödinger's equation on r²SCAN's curve along that mode alone. That leaves out its coupling to bends, rotation and the neighbours' own motion, which matters most for H between two atoms or in a strong hydrogen bond. There is no dispersion term, spin–orbit coupling, temperature or zero-point expansion of the lattice.", "lab_check": "For modes of H, r²SCAN passed a check against 43 measured lines, mostly stretches, in Si, Ge, III–V and II–VI compounds and oxides. Taking the anharmonic fundamental where one is given, it was 3.3% off on average and 12% at worst, and its changes between defects in one host were 15% off, with the right sign in all 61 that were over 3%. Ten of those stretches have only a harmonic value, which was 5% too high on average. With the same anharmonic shifts, HSE06 was about 4% off (mostly too high), PBEsol 6% (mostly too low) and RPBE 3%. For modes of heavier atoms, r²SCAN passed a check against 45 measured lines in semiconductors, with none in an oxide. It found no mode for one. Its harmonic values of the rest were 2.0% off on average and 9% at worst, and its changes between defects in one host were 8% off, with the right sign in 269 of the 270 that were over 3%. HSE06 was about 2% off, and PBEsol and RPBE 3 to 4% too low. Over both H and heavier atoms, 45 isotope shifts were 4.6% off. Most of the measured lines were read in abstracts, reviews and tables, and no mode in a gap of the host's bands was among them.", "known_error": "No larger cell was tried in this host. In silicon, a cell of this size with this k-mesh mostly gave wavenumbers up to 3% lower than one of 216 sites, and another structure for H beside Pt or Ag. Harder PAW files at 950 eV changed 115 defects' modes by 0.5% on average and 7% at most. Moving every atom changed three defects' by at most 0.2%. A mode near a band's edge can count as local in one cell and not in another, and one can be missed if it's weakly localised, above all in a gap, or if it lies mostly on a displaced neighbour. Under 1,000 cm⁻¹ HSE06's values, which come from its forces, are now and then rough. ", "definitions": "A local mode here lies outside the perfect crystal's phonon bands (over 1% above their top, or in a gap and 2.5% clear of them), and has at least 30% of its kinetic energy on the light atoms and their neighbours. The defect's other atoms may have modes of their own, which are given apart, and only where they were calculated and lie over 2% above the bands. The point group is that of the atoms within about 3 Å of the defect, to 0.05 Å. Modes that it makes degenerate are given as one, at their mean, since the cell's shape and its k-points can split them, and can lower the point group too. Wavenumbers are harmonic unless they're called anharmonic, and are for each element's commonest isotope. Whether a mode shows in infrared absorption or Raman scattering isn't calculated. A light atom's force constants and own wavenumbers are with every other atom held, along its three principal axes, and aren't lines of a spectrum. Its quartiles are those of the wavenumbers among which its kinetic energy along that axis is shared once all atoms move. Inside the host's bands these are rough, since they rest mostly on the perfect crystal's force constants, and are no sharp lines. A small v is a vacancy.", "notes": ["A light atom's bond is 0.8% off that of the search, whose cell had 216 sites, so this cell may be too small for it.", "RPBE has no values, as by our test it relaxed to another structure, or put the unpaired electrons elsewhere."], "structure_in_r²SCAN": {"shape": "One O lies 0.91 Å from a 4-fold site of P, with 1 H at 1.96 Å and 3 Ga at 1.99 Å. One H lies between the sites, with 1 Ga at 1.53 Å. Those two atoms are 1.96 Å apart.", "point_group": "C3v", "atoms_Å": {"O#1": "0.000 0.000 0.000", "H#2": "1.141 1.126 -1.126", "Ga#3": "2.017 2.012 -2.012", "Ga#4": "-0.805 1.629 0.807", "Ga#5": "-0.805 -0.807 -1.629", "Ga#6": "1.630 -0.806 0.806", "P#7": "0.575 3.313 -3.313", "P#8": "3.318 0.572 -3.316", "P#9": "3.318 3.316 -0.572"}, "largest_force_left_eV/Å": 0.005}, "electrons_in_r²SCAN": {"net_spin_μB": 0, "least_gap_within_one_spin_at_the_k_point_eV": 1.83, "energies_of_other_net_spins_above_it_unrelaxed_with_64_sites_and_one_k_point_eV": {"2 μB": 2.14}}, "top_of_the_host's_phonon_bands_in_r²SCAN": "398 cm⁻¹, from the force constants of a perfect cell of 216 sites. Those lack the long-range field of the longest longitudinal optical waves, which may lie higher, or in a gap. Without that field a gap among the optical bands can also close, and a mode in it then isn't listed.", "local_modes": [{"r²SCAN_wavenumber_cm⁻¹": 2133, "degeneracy": 1, "lies": "436% above the host's phonon bands", "motion": "It mainly stretches Ga#3–H#2.", "shares_of_its_kinetic_energy": {"H#2": 0.99}, "moves_for_a_longest_of_1": {"H#2": "-0.57 -0.58 0.58"}, "changes_of_bonds_with_those_moves": {"H#2–Ga#3": 1.01, "O#1–H#2": -1.01}, "direction_of_H#2's_move": "0° from a ⟨111⟩ direction", "isotopes_in_r²SCAN": [{"change": "D in place of H at H#2", "wavenumber_cm⁻¹": 1517, "shift_cm⁻¹": -615.6, "ratio_of_H's_to_D's": 1.406}], "anharmonic_in_r²SCAN": {"fundamental_cm⁻¹": 2063, "change_from_the_harmonic_%": -3.2, "first_overtone_cm⁻¹": 4051, "fundamental_with_D_cm⁻¹": 1483, "ratio_of_H's_to_D's": 1.392, "change_in_Ga#3–H#2_in_Å_and_energy_in_eV": ["-0.321 1.384", "-0.160 0.270", "0.000 0.000", "0.160 0.171", "0.321 0.550", "0.481 0.976"]}, "by_method_with_64_sites_and_one_k_point_cm⁻¹": {"r²SCAN": 2108, "HSE06": 2104, "PBEsol": 1969}, "methods'_range_as_%_of_their_mean": 6.7}, {"r²SCAN_wavenumber_cm⁻¹": 496, "degeneracy": 2, "split_in_this_cell_into_cm⁻¹": [498, 495], "lies": "25% above the host's phonon bands", "motion": "It's shared by O#1 and H#2.", "shares_of_its_kinetic_energy": {"H#2": 0.54, "O#1": 0.24, "P#9": 0.05, "P#7": 0.05, "P#8": 0.05}, "isotopes_in_r²SCAN": [{"change": "D in place of H at H#2", "no_value": "It then mixes with other modes, or no longer counts as local."}, {"change": "¹⁸O in place of ¹⁶O at O#1", "wavenumber_cm⁻¹": 491, "shift_cm⁻¹": -5.4}], "by_method_with_64_sites_and_one_k_point_cm⁻¹": {"r²SCAN": 503, "HSE06": 502, "PBEsol": 497}, "methods'_range_as_%_of_their_mean": 1.1}, {"r²SCAN_wavenumber_cm⁻¹": 434, "degeneracy": 2, "split_in_this_cell_into_cm⁻¹": [435, 433], "lies": "9% above the host's phonon bands", "motion": "It's shared by O#1 and H#2.", "shares_of_its_kinetic_energy": {"O#1": 0.56, "H#2": 0.12, "P#7": 0.06, "P#8": 0.06, "P#9": 0.06}, "isotopes_in_r²SCAN": [{"change": "D in place of H at H#2", "no_value": "It then mixes with other modes, or no longer counts as local."}, {"change": "¹⁸O in place of ¹⁶O at O#1", "wavenumber_cm⁻¹": 419, "shift_cm⁻¹": -14.4}], "by_method_with_64_sites_and_one_k_point_cm⁻¹": {"r²SCAN": 442, "HSE06": 436, "PBEsol": 422}, "methods'_range_as_%_of_their_mean": 4.5}, {"r²SCAN_wavenumber_cm⁻¹": 288, "degeneracy": 1, "lies": "in the gap between the host's phonon bands, from 255 to 329 cm⁻¹", "shares_of_its_kinetic_energy": {"O#1": 0.87, "Ga#3": 0.03}, "moves_for_a_longest_of_1": {"O#1": "-0.57 -0.58 0.58", "H#2": "-0.05 0.01 0.01", "Ga#3": "0.06 0.05 -0.05"}, "changes_of_bonds_with_those_moves": {"H#2–Ga#3": 0.12, "O#1–H#2": 0.97}, "direction_of_O#1's_move": "0° from a ⟨111⟩ direction", "isotopes_in_r²SCAN": [{"change": "¹⁸O in place of ¹⁶O at O#1", "wavenumber_cm⁻¹": 274, "shift_cm⁻¹": -14.4}]}], "light_atoms_in_r²SCAN": [{"atom": "H#2", "neighbours_Å": {"Ga#3": 1.529}, "principal_axes": [{"axis": "-0.57 -0.58 0.58", "force_constant_eV/Å²": 16.7, "own_wavenumber_cm⁻¹": 2121, "quartiles_cm⁻¹": [2130, 2130, 2130]}, {"axis": "0.28 0.52 0.80", "force_constant_eV/Å²": 0.7, "own_wavenumber_cm⁻¹": 435, "quartiles_cm⁻¹": [340, 500, 500]}, {"axis": "-0.77 0.63 -0.14", "force_constant_eV/Å²": 0.69, "own_wavenumber_cm⁻¹": 431, "quartiles_cm⁻¹": [330, 500, 500]}], "harmonic_zero_point_energy_saved_by_D_meV": 53}, {"atom": "O#1", "neighbours_Å": {"H#2": 1.959, "Ga#5": 1.988, "Ga#4": 1.988, "Ga#6": 1.989}, "principal_axes": [{"axis": "0.00 0.71 0.71", "force_constant_eV/Å²": 10.7, "own_wavenumber_cm⁻¹": 426, "quartiles_cm⁻¹": [430, 430, 430]}, {"axis": "0.82 -0.41 0.41", "force_constant_eV/Å²": 10.6, "own_wavenumber_cm⁻¹": 425, "quartiles_cm⁻¹": [430, 430, 430]}, {"axis": "0.58 0.58 -0.58", "force_constant_eV/Å²": 5.05, "own_wavenumber_cm⁻¹": 293, "quartiles_cm⁻¹": [290, 290, 290]}]}], "bonds_by_method_with_64_sites_and_one_k_point_Å": {"H#2–Ga#3": {"r²SCAN": 1.532, "HSE06": 1.533, "PBEsol": 1.549}, "O#1–H#2": {"r²SCAN": 1.955, "HSE06": 1.955, "PBEsol": 1.921}}, "host_crystal": {"primitive_cell_Å": ["2.7260 -2.7260 0.0000", "-2.7260 0.0000 -2.7260", "2.7260 2.7260 0.0000"], "supercell_matrices": {"64 sites": [[-2, -4, -2], [-2, 0, 2], [-2, 0, -2]]}}, "run_times": ["r²SCAN relaxation, force constants and local modes, in VASP, in the small cell, on a 2×2×2 k-mesh (65 atoms): 6,628 s on 32 vCPUs (Intel Xeon).", "r²SCAN relaxation and displacements, in VASP, in the small cell (65 atoms): 1,159 s on 16 vCPUs (Intel Xeon).", "HSE06 relaxation and displacements, in VASP, in the small cell (65 atoms): 2,174 s on 32 vCPUs (AMD EPYC).", "PBEsol relaxation and displacements, in VASP, in the small cell (65 atoms): 617 s on 16 vCPUs (AMD EPYC).", "RPBE relaxation and displacements, in VASP, in the small cell (65 atoms): 1,113 s on 16 vCPUs (Intel Xeon).", "r²SCAN single point at another spin, in VASP, in the small cell (65 atoms): 196 s on 16 vCPUs (Intel Xeon)."]}